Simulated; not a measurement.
{"material": "Pnma LaYO₃(100) on F-43m BeTe(100)", "family": "junctions of semiconductors and insulators", "design": {"substrate": "BeTe", "film": "LaYO3", "fit": 1}, "method": "One abrupt interface between two stoichiometric slabs in vacuum, at 0 K, with the film strained to the substrate. Indices are on the axes of each space group's standard setting. Each crystal was relaxed beforehand in r²SCAN+rVV10 in VASP. The learned potential PET-MAD ranked its faces and endings, and with D3 chose the arrangement, and but for magnetic metals and some other magnets set the film's thinning and inner displacements and each slab's far face, which DFT holds as they are. r²SCAN+rVV10 in our DFT code (PAW, 480 eV, dipole correction) relaxed up to 6 Å on each side of the interface, and the same atoms of each slab alone, for up to three pairs of endings. The values are those of the pair with the highest work of separation less the cost of its two cuts, which is the potential's less what the bare slabs gain in DFT. Band edges are those of the unstrained bulk crystals in HSE06, plus any spin–orbit shift from r²SCAN in VASP, lined up by the atoms' potentials in each slab's middle, and followed to the interface along any field there.", "check_against_measurements": {"summary": "The valence offsets were compared with published measurements on 103 pairs, whatever face was measured, and the conduction offsets on 40, many of them derived from measured gaps. They were 0.91 and 0.93 eV off (root mean square). Half of the valence offsets were within 0.38 eV, but 19 missed by over 1 eV, and the worst by 3.9 eV. Sorted afterwards, those with a face that is said to be made neutral by a partly filled plane, or with a warning of a field, did no better than predicting no change, and those with a gap of over 6 eV were about 1.2 eV off. The work and the dipole are unchecked. About a fifth of the library was added after this comparison: most of its magnets, ordered alloys and semimetals, every crystal of over 24 atoms, and those with Pr, Nd or a noble gas.", "properties": {"valence offset": {"bar": "missed, with a mean error in a change of 0.92 eV, against a bar of 0.35 and 1.76 for predicting no change", "least_change_taken_as_resolved": "0.95 eV"}, "conduction offset": {"bar": "missed, with a mean error in a change of 0.70 eV, against a bar of 0.35 and 1.42 for predicting no change", "least_change_taken_as_resolved": "0.95 eV"}}}, "known_limit": "Our DFT code often warns that a k-mesh, which is shifted off Γ, lacks the crystal's symmetry. For 107 bulk crystals with that warning, the HSE06 gaps were within 0.1 eV of VASP's. Its effect on the slabs is untested.", "warnings": ["Nothing tests how far the two crystals would react in time, or whether this interface could be grown. Other faces, endings or oxygen contents can give very different values."], "caution": "Some of these results are doubtful; see the notes after them.", "substrate": {"formula": "BeTe", "space_group": "F-43m", "lattice_lengths_A": [5.645, 5.645, 5.645], "face": "(100)", "cells_in_the_ending": 2, "outer_planes_before_relaxing": "Be, Te₂ at 1.4 Å, Be₂ at 2.8 Å", "on_the_relaxed_bare_face": "each element's outermost atom lies at a depth of 0.0 Å for Te and 0.5 Å for Be", "hse06_gap_eV": 2.38, "r2scan_rvv10_gap_without_spin_orbit_coupling_eV": 2.3, "spin_orbit_coupling_included": true, "bare_ionisation_energy_eV": 5.86, "bare_electron_affinity_eV": 3.48}, "film": {"formula": "LaYO3", "space_group": "Pnma", "lattice_lengths_A": [6.075, 8.487, 5.868], "face": "(100)", "cells_in_the_ending": 1, "outer_planes_before_relaxing": "O₂, LaO at 0.8 Å, Y₂ at 1.2 Å, LaO at 1.5 Å", "on_the_relaxed_bare_face": "each element's outermost atom lies at a depth of 0.0 Å for O, 0.6 Å for La and 0.8 Å for Y", "note": "The lattice lengths are the unstrained crystal's, and the bare levels the strained film's.", "hse06_gap_eV": 6.36, "r2scan_rvv10_gap_without_spin_orbit_coupling_eV": 4.99, "spin_orbit_coupling_included": true, "bare_ionisation_energy_eV": 6.57, "bare_electron_affinity_eV": 0.21}, "fit": "2 cells of LaYO₃(100) on 6 of BeTe(100), with [001] along [001], in 95.6 Å² and 204 atoms; the film is strained by −0.2% and −3.8% in the plane and +1.8% along its normal", "values": {"valence_offset_eV": -3.33, "conduction_offset_eV": 0.64, "work_of_separation_J_per_m2": 1.55, "shortest_distance_across_A": 1.5, "interface_dipole_eV": -2.62, "alignment": "straddling (type I), with the lower conduction edge in BeTe and the higher valence edge in BeTe"}, "standard_errors": {}, "definitions": {"valence_offset_eV": "The film's valence edge less the substrate's.", "conduction_offset_eV": "The film's conduction edge less the substrate's.", "work_of_separation_J_per_m2": "The energy to part the interface into two relaxed slabs, with the film still strained.", "shortest_distance_across_A": "The shortest distance between an atom of the substrate and one of the film.", "interface_dipole_eV": "How far joining raises the film's levels against the substrate's, from where a common vacuum level puts them."}, "search": ["the learned potential PET-MAD, with D3's dispersion, relaxed 32 placings of 2 pairs of endings, and has a work of separation of 1.63 J/m² for this one", "BeTe(100) is made neutral by a partly filled outer plane, and ends, before relaxing and in 2 cells of its face, in Be, Te₂ at 1.4 Å, Be₂ at 2.8 Å", "LaYO₃ ends, before relaxing and in one cell of its face, in O₂, LaO at 0.8 Å, Y₂ at 1.2 Å, LaO at 1.5 Å"], "other_endings": ["in the same DFT with BeTe ending in Te, Be₂ at 1.4 Å, Te₂ at 2.8 Å, which ranks 1.32 J/m² behind: valence offset +0.17 eV, conduction offset +4.15 eV, dipole +0.34 eV and work of separation 0.30 J/m², with a bare ionisation energy of 6.40 eV for BeTe and O–Te nearest across (its joined cell's furthest atom, of O, moved 0.69 Å)"], "bonding": "shortest distance across 1.50 Å (O–Be, the film's atom first); contacts within 1.17 times their covalent radii and 0.7 Å of both atoms' shortest: O–Be 3.1 per nm² at 1.50 Å, La–Te 4.2 per nm² at 3.32–3.85 Å, Y–Te 3.1 per nm² at 3.35–3.66 Å", "structure": {"cell_A": [[3.992, 3.992, 0.0], [-11.975, 11.975, 0.0], [0.0, 0.0, 50.4]], "symbols": "Be Te Te Be Be Te Te Be Be Te Te Be Be Te Te Be Be Te Te Be Be Te Te Be Be Te Te Be Be Te Te Be Be Te Te Be Be Te Te Be Be Te Te Be Be Te Te Be Be Te Te Be Be Te Te Be Be Te Te Be Be Te Te Be Be Te Te Be Be Te Te Be Be Te Te Be Be Te Te Be Be Te Te Be O O O La Y Y La O O O O O O La Y Y La O O O O O O La Y Y La O O O O O O La Y Y La O O O O O O La Y Y La O O O O O O La Y Y La O O O O O O La Y Y La O O O O O O La Y Y La O O O O O O La Y Y La O O O O O O La Y Y La O O O O O O La Y Y La O O O O O O La Y Y La O O O", "substrate_atoms": 84, "positions_from_the_learned_potential_A": [[-1.92, 5.99, 7.17], [-1.99, 3.79, 6.92], [2.0, 4.19, 6.92], [-3.99, 4.0, 8.39], [0.0, 3.98, 8.39], [-0.01, 5.99, 9.84], [0.01, 2.0, 9.84], [-2.0, 5.99, 11.24], [-2.0, 2.0, 11.24], [-2.0, 3.99, 12.65], [2.0, 3.99, 12.65], [0.0, 0.0, 14.06], [0.0, 3.99, 14.06], [0.0, 5.99, 15.48], [-0.0, 2.0, 15.48], [-2.0, 5.99, 16.89], [-2.0, 2.0, 16.89], [-2.0, 3.99, 18.3], [2.0, 3.99, 18.3], [-11.97, 11.98, 19.73], [-0.0, 3.95, 19.69], [-0.02, 5.94, 21.04], [0.02, 1.99, 21.16], [1.98, 2.04, 22.67], [1.96, 5.97, 22.47], [-2.3, 3.94, 23.79], [1.89, 4.15, 24.1], [-0.43, 4.77, 24.87], [-5.91, 9.98, 7.17], [-5.98, 7.78, 6.92], [-1.99, 8.18, 6.92], [-7.98, 7.99, 8.39], [-3.99, 7.98, 8.39], [-4.01, 9.98, 9.84], [-3.98, 5.99, 9.84], [-5.99, 9.98, 11.24], [-2.0, 9.98, 11.24], [-5.99, 7.98, 12.65], [-2.0, 7.98, 12.65], [-0.0, 7.98, 14.06], [-3.99, 7.98, 14.06], [-3.99, 9.98, 15.48], [-3.99, 5.99, 15.48], [-5.99, 9.98, 16.89], [-2.0, 9.98, 16.89], [-5.99, 7.98, 18.3], [-2.0, 7.98, 18.3], [-0.01, 7.96, 19.69], [-4.0, 7.99, 19.67], [-3.99, 9.96, 21.09], [-4.02, 6.0, 21.04], [-2.05, 5.97, 22.43], [-1.99, 9.93, 22.47], [-6.09, 7.89, 24.0], [-1.85, 7.92, 23.83], [-3.89, 7.8, 24.89], [-9.9, 13.97, 7.17], [-9.97, 11.77, 6.92], [-5.99, 12.17, 6.92], [0.0, 0.01, 8.39], [-7.98, 11.97, 8.39], [-8.0, 13.97, 9.84], [-7.97, 9.98, 9.84], [-9.98, 13.97, 11.24], [-5.99, 13.97, 11.24], [-9.98, 11.97, 12.65], [-5.99, 11.97, 12.65], [-3.99, 11.97, 14.06], [-7.98, 11.97, 14.06], [-7.98, 13.97, 15.48], [-7.98, 9.98, 15.48], [-9.98, 13.97, 16.89], [-5.99, 13.97, 16.89], [-9.98, 11.97, 18.3], [-5.99, 11.97, 18.3], [-7.98, 7.99, 19.72], [-7.98, 12.01, 19.72], [-8.0, 14.0, 21.17], [-7.94, 10.01, 21.11], [-5.94, 9.96, 22.55], [-9.94, 10.06, 22.5], [-9.97, 11.97, 24.0], [-5.7, 12.04, 23.91], [-7.77, 11.57, 24.88], [-0.1, 0.14, 43.48], [-2.91, 2.95, 43.48], [0.54, 3.58, 42.99], [-10.01, 11.0, 42.89], [-0.37, 5.55, 42.59], [2.5, 2.68, 42.59], [-1.02, 2.03, 42.44], [-7.6, 13.41, 42.46], [-10.21, 12.89, 41.39], [-8.13, 10.81, 41.39], [2.8, 3.64, 40.72], [0.59, 5.85, 40.72], [-0.5, 2.55, 39.99], [-8.1, 12.91, 39.94], [-2.49, 3.54, 39.58], [0.49, 0.56, 39.58], [1.06, 4.11, 39.18], [-10.49, 10.52, 39.24], [-9.82, 13.33, 38.35], [-7.67, 11.19, 38.36], [3.3, 4.21, 37.68], [1.16, 6.35, 37.68], [0.47, 3.52, 36.84], [-9.91, 11.1, 36.83], [-0.51, 5.53, 36.47], [2.48, 2.53, 36.47], [-1.09, 1.95, 36.12], [-7.48, 13.52, 36.1], [-10.32, 12.83, 35.27], [-8.17, 10.7, 35.26], [2.81, 3.71, 34.59], [0.66, 5.85, 34.58], [-0.5, 2.55, 33.75], [-8.08, 12.93, 33.73], [-2.51, 3.53, 33.38], [0.48, 0.54, 33.38], [1.06, 4.11, 33.03], [-6.52, 14.49, 33.01], [-9.82, 13.33, 32.17], [-7.67, 11.19, 32.18], [3.3, 4.21, 31.5], [1.16, 6.35, 31.5], [0.51, 3.58, 30.47], [-9.97, 11.1, 30.63], [-0.5, 5.58, 30.3], [2.49, 2.52, 30.36], [-1.07, 1.92, 29.9], [-7.51, 13.46, 30.0], [-10.38, 12.88, 29.11], [-8.19, 10.54, 29.15], [3.01, 3.8, 28.57], [0.78, 6.06, 28.5], [-0.64, 2.39, 27.43], [-8.16, 13.0, 27.7], [-2.46, 3.62, 27.11], [-11.42, 12.49, 27.02], [1.08, 3.91, 27.3], [-6.55, 14.49, 27.16], [-9.87, 13.91, 26.58], [-7.49, 11.11, 26.26], [-6.09, 6.12, 43.48], [-8.9, 8.93, 43.48], [-5.45, 9.57, 42.99], [-4.02, 5.02, 42.89], [-6.35, 11.53, 42.59], [-3.49, 8.67, 42.59], [-7.0, 8.02, 42.44], [-1.61, 7.43, 42.46], [-4.22, 6.9, 41.39], [-2.14, 4.82, 41.39], [-3.19, 9.63, 40.72], [-5.39, 11.84, 40.72], [-6.48, 8.54, 39.99], [-2.11, 6.92, 39.94], [-8.48, 9.53, 39.58], [-5.5, 6.55, 39.58], [-4.93, 10.1, 39.18], [-4.5, 4.53, 39.24], [-3.83, 7.34, 38.35], [-1.68, 5.21, 38.36], [-2.69, 10.2, 37.68], [-4.83, 12.34, 37.68], [-5.52, 9.5, 36.84], [-3.93, 5.11, 36.83], [-6.5, 11.51, 36.47], [-3.51, 8.52, 36.47], [-7.08, 7.94, 36.12], [-1.5, 7.54, 36.1], [-4.34, 6.85, 35.27], [-2.19, 4.71, 35.26], [-3.18, 9.7, 34.59], [-5.33, 11.83, 34.58], [-6.49, 8.54, 33.75], [-2.09, 6.94, 33.73], [-8.5, 9.52, 33.38], [-5.5, 6.53, 33.38], [-4.92, 10.1, 33.03], [-0.53, 8.51, 33.01], [-3.83, 7.34, 32.17], [-1.68, 5.21, 32.18], [-2.69, 10.2, 31.5], [-4.83, 12.34, 31.5], [-5.51, 9.5, 30.66], [-3.9, 5.12, 30.61], [-6.51, 11.48, 30.31], [-3.52, 8.55, 30.27], [-7.1, 7.95, 29.95], [-1.52, 7.57, 29.87], [-4.48, 6.87, 29.15], [-2.09, 4.82, 28.92], [-3.24, 9.78, 28.36], [-5.39, 11.77, 28.36], [-6.58, 8.52, 27.56], [-1.91, 6.98, 27.51], [-8.64, 9.55, 27.27], [-5.47, 6.52, 27.27], [-5.12, 10.05, 26.84], [-4.43, 4.62, 27.08], [-3.88, 7.85, 26.37], [-0.77, 5.21, 26.25]], "relaxed_positions_A": [[-1.92, 5.99, 7.17], [-1.99, 3.79, 6.92], [2.0, 4.19, 6.92], [-3.99, 4.0, 8.39], [0.0, 3.98, 8.39], [-0.01, 5.99, 9.84], [0.01, 2.0, 9.84], [-2.0, 5.99, 11.24], [-2.0, 2.0, 11.24], [-2.0, 3.99, 12.65], [2.0, 3.99, 12.65], [0.0, 0.0, 14.06], [0.0, 3.99, 14.06], [0.0, 5.99, 15.48], [0.0, 2.0, 15.48], [-2.0, 5.99, 16.89], [-2.0, 2.0, 16.89], [-2.0, 3.99, 18.3], [2.0, 3.99, 18.3], [-11.97, 11.98, 19.73], [-0.0, 3.96, 19.7], [-0.01, 5.95, 21.06], [0.02, 2.0, 21.17], [1.98, 2.04, 22.67], [1.97, 5.98, 22.49], [-2.28, 3.97, 23.8], [1.89, 4.16, 24.13], [-0.42, 4.79, 24.89], [-5.91, 9.98, 7.17], [-5.98, 7.78, 6.92], [-1.99, 8.18, 6.92], [-7.98, 7.99, 8.39], [-3.99, 7.98, 8.39], [-4.01, 9.98, 9.84], [-3.98, 5.99, 9.84], [-5.99, 9.98, 11.24], [-2.0, 9.98, 11.24], [-5.99, 7.98, 12.65], [-2.0, 7.98, 12.65], [0.0, 7.98, 14.06], [-3.99, 7.98, 14.06], [-3.99, 9.98, 15.48], [-3.99, 5.99, 15.48], [-5.99, 9.98, 16.89], [-2.0, 9.98, 16.89], [-5.99, 7.98, 18.3], [-2.0, 7.98, 18.3], [-0.0, 7.96, 19.69], [-3.99, 7.99, 19.67], [-3.98, 9.97, 21.1], [-4.02, 6.0, 21.04], [-2.04, 5.99, 22.42], [-1.98, 9.94, 22.47], [-6.05, 7.92, 23.98], [-1.85, 7.94, 23.84], [-3.88, 7.79, 24.91], [-9.9, 13.97, 7.17], [-9.97, 11.77, 6.92], [-5.99, 12.17, 6.92], [0.0, 0.01, 8.39], [-7.98, 11.97, 8.39], [-8.0, 13.97, 9.84], [-7.97, 9.98, 9.84], [-9.98, 13.97, 11.24], [-5.99, 13.97, 11.24], [-9.98, 11.97, 12.65], [-5.99, 11.97, 12.65], [-3.99, 11.97, 14.06], [-7.98, 11.97, 14.06], [-7.98, 13.97, 15.48], [-7.98, 9.98, 15.48], [-9.98, 13.97, 16.89], [-5.99, 13.97, 16.89], [-9.98, 11.97, 18.3], [-5.99, 11.97, 18.3], [-7.98, 8.0, 19.71], [-7.98, 12.01, 19.72], [-8.0, 14.0, 21.18], [-7.94, 10.02, 21.12], [-5.93, 9.99, 22.54], [-9.94, 10.06, 22.5], [-9.98, 11.97, 24.0], [-5.72, 12.05, 23.93], [-7.79, 11.58, 24.9], [-0.11, 0.12, 43.52], [-2.92, 2.93, 43.52], [0.53, 3.57, 43.04], [-10.01, 10.99, 42.93], [-0.37, 5.53, 42.64], [2.49, 2.67, 42.64], [-1.02, 2.01, 42.49], [-7.6, 13.4, 42.5], [-10.21, 12.87, 41.43], [-8.13, 10.79, 41.44], [2.8, 3.63, 40.76], [0.59, 5.84, 40.76], [-0.5, 2.54, 40.04], [-8.11, 12.89, 39.99], [-2.5, 3.52, 39.62], [0.48, 0.54, 39.63], [1.05, 4.09, 39.23], [-10.5, 10.5, 39.28], [-9.83, 13.31, 38.4], [-7.67, 11.18, 38.41], [3.29, 4.19, 37.72], [1.15, 6.33, 37.72], [0.46, 3.5, 36.89], [-9.92, 11.08, 36.87], [-0.52, 5.51, 36.51], [2.48, 2.52, 36.52], [-1.1, 1.93, 36.17], [-7.49, 13.51, 36.15], [-10.33, 12.82, 35.32], [-8.18, 10.68, 35.31], [2.8, 3.69, 34.63], [0.65, 5.83, 34.63], [-0.51, 2.53, 33.79], [-8.08, 12.91, 33.78], [-2.51, 3.51, 33.42], [0.48, 0.52, 33.43], [1.06, 4.1, 33.07], [-6.52, 14.48, 33.05], [-9.83, 13.31, 32.22], [-7.67, 11.18, 32.22], [3.29, 4.19, 31.54], [1.15, 6.33, 31.54], [0.5, 3.56, 30.52], [-9.98, 11.09, 30.65], [-0.5, 5.56, 30.34], [2.48, 2.51, 30.4], [-1.07, 1.89, 29.91], [-7.53, 13.44, 30.07], [-10.41, 12.89, 29.15], [-8.19, 10.53, 29.18], [3.01, 3.75, 28.61], [0.76, 6.05, 28.55], [-0.66, 2.36, 27.46], [-8.17, 12.99, 27.75], [-2.46, 3.6, 27.13], [-11.44, 12.46, 27.01], [1.07, 3.89, 27.34], [-6.55, 14.5, 27.23], [-9.89, 13.88, 26.62], [-7.51, 11.1, 26.29], [-6.1, 6.11, 43.52], [-8.91, 8.92, 43.52], [-5.46, 9.55, 43.04], [-4.02, 5.0, 42.93], [-6.36, 11.52, 42.64], [-3.49, 8.65, 42.64], [-7.01, 8.0, 42.49], [-1.62, 7.41, 42.5], [-4.22, 6.88, 41.43], [-2.14, 4.8, 41.44], [-3.19, 9.61, 40.76], [-5.4, 11.82, 40.76], [-6.49, 8.52, 40.04], [-2.12, 6.91, 39.99], [-8.48, 9.51, 39.62], [-5.5, 6.53, 39.63], [-4.94, 10.08, 39.23], [-4.51, 4.51, 39.28], [-3.84, 7.32, 38.4], [-1.69, 5.19, 38.41], [-2.69, 10.18, 37.72], [-4.84, 12.32, 37.72], [-5.52, 9.49, 36.89], [-3.93, 5.1, 36.87], [-6.51, 11.5, 36.51], [-3.51, 8.5, 36.52], [-7.09, 7.92, 36.17], [-1.5, 7.52, 36.15], [-4.34, 6.83, 35.32], [-2.19, 4.69, 35.31], [-3.19, 9.68, 34.63], [-5.34, 11.82, 34.63], [-6.49, 8.52, 33.79], [-2.1, 6.92, 33.78], [-8.5, 9.5, 33.42], [-5.51, 6.51, 33.43], [-4.93, 10.08, 33.07], [-0.54, 8.49, 33.05], [-3.84, 7.32, 32.22], [-1.69, 5.19, 32.22], [-2.69, 10.18, 31.54], [-4.84, 12.32, 31.54], [-5.52, 9.48, 30.7], [-3.91, 5.1, 30.64], [-6.52, 11.47, 30.36], [-3.53, 8.53, 30.32], [-7.11, 7.93, 29.97], [-1.53, 7.55, 29.94], [-4.49, 6.87, 29.19], [-2.08, 4.78, 28.97], [-3.23, 9.75, 28.41], [-5.39, 11.77, 28.41], [-6.59, 8.49, 27.58], [-1.92, 6.96, 27.56], [-8.65, 9.54, 27.29], [-5.47, 6.5, 27.3], [-5.13, 10.02, 26.9], [-4.42, 4.6, 27.15], [-3.88, 7.8, 26.4], [-0.78, 5.2, 26.29]], "largest_force_eV_per_A": 0.057}, "notes_on_the_results": {"warnings": ["BeTe's bare levels, and so the dipole, are those of its partly filled plane, and may be far from a real surface's. So may the line-up, where the crystals hardly bond.", "Alone, the slab of BeTe has rearranged, moving an atom of Be by 1.9 Å. Its bare levels are that slab's, and the work is measured against it."]}, "run_times": ["structure search with the learned potential PET-MAD and D3 (204 atoms): 514 s on 16 vCPUs (AMD EPYC).", "r²SCAN+rVV10 potentials and edges of a bulk crystal in our DFT code, 2 runs (2 to 20 atoms): 4 to 8 s each on 16 vCPUs (AMD EPYC).", "HSE06 band edges of a bulk crystal in our DFT code (2 atoms): 6 s on 16 vCPUs (Intel Xeon).", "HSE06 band edges of a bulk crystal in our DFT code (20 atoms): 29 s on 60 vCPUs (AMD EPYC).", "r²SCAN+rVV10 relaxation of a slab in our DFT code, 5 runs (84 to 204 atoms): 93 to 2,984 s each on 16 vCPUs (AMD EPYC, Intel Xeon).", "r²SCAN+rVV10 single point of a slab in our DFT code, 5 runs (84 to 204 atoms): 44 to 854 s each on 16 vCPUs (AMD EPYC, Intel Xeon)."]}